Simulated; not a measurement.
{"material": "P-4m2 AlInAs₂(112) [zincblende (110)] on Pm-3m TlBr(110)", "family": "junctions of semiconductors and insulators", "design": {"substrate": "TlBr", "film": "AlInAs2", "fit": 1}, "method": "One abrupt interface between two stoichiometric slabs in vacuum, at 0 K, with the film strained to the substrate. Indices are on the axes of each space group's standard setting. Each crystal was relaxed beforehand in r²SCAN+rVV10 in VASP. The learned potential PET-MAD ranked its faces and endings, and with D3 chose the arrangement, and but for magnetic metals and some other magnets set the film's thinning and inner displacements and each slab's far face, which DFT holds as they are. r²SCAN+rVV10 in our DFT code (PAW, 480 eV, dipole correction) relaxed up to 6 Å on each side of the interface, and the same atoms of each slab alone, for up to three pairs of endings. The values are those of the pair with the highest work of separation less the cost of its two cuts, which is the potential's less what the bare slabs gain in DFT. Band edges are those of the unstrained bulk crystals in HSE06, plus any spin–orbit shift, lined up by the atoms' potentials in each slab's middle, and followed to the interface along any field there. The spin–orbit shifts of TlBr are HSE06's own, on that build. They're how far the whole zone's edges move, against the mean potential, when the coupling is turned on. The spin–orbit shifts of AlInAs₂ are from r²SCAN in VASP.", "check_against_measurements": {"summary": "The valence offsets were compared with published measurements on 103 pairs, whatever face was measured, and the conduction offsets on 40, many of them derived from measured gaps. They were 0.91 and 0.93 eV off (root mean square). Half of the valence offsets were within 0.38 eV, but 19 missed by over 1 eV, and the worst by 3.9 eV. Sorted afterwards, those with a face that is said to be made neutral by a partly filled plane, or with a warning of a field, did no better than predicting no change, and those with a gap of over 6 eV were about 1.2 eV off. The work and the dipole are unchecked. About a fifth of the library was added after this comparison: most of its magnets, ordered alloys and semimetals, every crystal of over 24 atoms, and those with Pr, Nd or a noble gas.", "properties": {"valence offset": {"bar": "missed, with a mean error in a change of 0.92 eV, against a bar of 0.35 and 1.76 for predicting no change", "least_change_taken_as_resolved": "0.95 eV"}, "conduction offset": {"bar": "missed, with a mean error in a change of 0.70 eV, against a bar of 0.35 and 1.42 for predicting no change", "least_change_taken_as_resolved": "0.95 eV"}}}, "warnings": ["AlInAs₂ is a small ordered cell, which stands for a crystal whose mixed atoms are usually disordered. Its gap and band edges may differ from a random one's by a few tenths of an eV.", "Nothing tests how far the two crystals would react in time, or whether this interface could be grown. Other faces, endings or oxygen contents can give very different values."], "caution": "Some of these results are doubtful; see the notes after them.", "substrate": {"formula": "TlBr", "space_group": "Pm-3m", "lattice_lengths_A": [3.952, 3.952, 3.952], "face": "(110)", "cells_in_the_ending": 1, "outer_planes_before_relaxing": "TlBr, TlBr at 2.8 Å", "on_the_relaxed_bare_face": "each element's outermost atom lies at a depth of 0.0 Å for Br and 0.1 Å for Tl", "hse06_gap_eV": 1.81, "r2scan_rvv10_gap_without_spin_orbit_coupling_eV": 2.19, "spin_orbit_coupling_included": true, "bare_ionisation_energy_eV": 5.9, "bare_electron_affinity_eV": 4.09}, "film": {"formula": "AlInAs2", "space_group": "P-4m2", "lattice_lengths_A": [4.14, 4.14, 5.898], "face": "(112)", "cells_in_the_ending": 1, "outer_planes_before_relaxing": "AlInAs₂, AlInAs₂ at 2.2 Å", "on_the_relaxed_bare_face": "each element's outermost atom lies at a depth of 0.0 Å for As, 0.8 Å for In and 0.9 Å for Al", "note": "The lattice lengths are the unstrained crystal's, and the bare levels the strained film's.", "hse06_gap_eV": 1.4, "r2scan_rvv10_gap_without_spin_orbit_coupling_eV": 1.22, "spin_orbit_coupling_included": true, "bare_ionisation_energy_eV": 5.18, "bare_electron_affinity_eV": 3.78}, "fit": "1 cell of AlInAs₂(112) on 2 of TlBr(110), with [1-10] along [1-10], in 44.2 Å² and 72 atoms; the film is strained by −4.5% and −4.9% in the plane and +3.8% along its normal", "values": {"valence_offset_eV": 1.72, "conduction_offset_eV": 1.31, "work_of_separation_J_per_m2": 0.59, "shortest_distance_across_A": 2.5, "interface_dipole_eV": 1.0, "alignment": "staggered (type II), with the lower conduction edge in TlBr and the higher valence edge in AlInAs₂"}, "standard_errors": {}, "definitions": {"valence_offset_eV": "The film's valence edge less the substrate's.", "conduction_offset_eV": "The film's conduction edge less the substrate's.", "work_of_separation_J_per_m2": "The energy to part the interface into two relaxed slabs, with the film still strained.", "shortest_distance_across_A": "The shortest distance between an atom of the substrate and one of the film.", "interface_dipole_eV": "How far joining raises the film's levels against the substrate's, from where a common vacuum level puts them."}, "search": ["the learned potential PET-MAD, with D3's dispersion, relaxed 32 placings, and has a work of separation of 0.60 J/m² for this one", "TlBr ends, before relaxing and in one cell of its face, in TlBr, TlBr at 2.8 Å", "AlInAs₂ ends, before relaxing and in one cell of its face, in AlInAs₂, AlInAs₂ at 2.2 Å", "AlInAs₂'s indices are on its ordered cell's axes, and its (112) is the (110) face of its parent zincblende"], "other_endings": [], "bonding": "shortest distance across 2.50 Å (Al–Br, the film's atom first); contacts within 1.17 times their covalent radii and 0.7 Å of both atoms' shortest: Al–Br 2.3 per nm² at 2.50 Å, As–Tl 4.5 per nm² at 2.92–2.94 Å, In–Br 2.3 per nm² at 2.95 Å", "structure": {"cell_A": [[0.0, 5.589, 0.0], [-7.905, 0.0, 0.0], [0.0, 0.0, 56.0]], "symbols": "Tl Br Tl Br Tl Br Tl Br Tl Br Tl Br Tl Br Tl Br Tl Br Tl Br Tl Br Tl Br Tl Br Tl Br As In Al As As In Al As As In Al As As In Al As As In Al As As In Al As As In Al As As In Al As As In Al As As In Al As As In Al As", "substrate_atoms": 28, "positions_from_the_learned_potential_A": [[-3.97, 5.58, 7.14], [-1.99, 2.8, 7.14], [-3.96, 2.8, 9.89], [-1.99, 0.0, 9.88], [-3.95, 0.0, 12.76], [-1.98, 2.79, 12.76], [-3.95, 2.79, 15.55], [-1.98, 0.0, 15.55], [-3.95, 0.0, 18.35], [-1.98, 2.79, 18.35], [-3.96, 2.75, 21.1], [-1.97, 0.05, 21.1], [-3.96, 5.26, 23.93], [-1.95, 2.79, 24.78], [-0.02, 5.58, 7.14], [-5.95, 2.8, 7.14], [-0.01, 2.8, 9.89], [-5.94, 0.0, 9.88], [0.0, 0.0, 12.76], [-5.93, 2.79, 12.76], [0.0, 2.79, 15.55], [-5.93, 0.0, 15.55], [0.0, 0.0, 18.35], [-5.93, 2.79, 18.35], [-7.88, 2.76, 21.13], [-5.93, 0.05, 21.09], [-7.9, 5.37, 24.0], [-5.99, 2.78, 24.41], [-4.21, 0.33, 48.86], [-2.12, 1.54, 48.01], [-6.13, 1.44, 48.01], [-0.1, 0.11, 48.63], [-6.17, 3.22, 46.39], [-4.14, 4.78, 46.46], [-0.16, 4.71, 46.38], [-2.08, 3.27, 46.13], [-0.22, 0.44, 44.29], [-6.07, 1.95, 44.13], [-2.14, 1.88, 44.12], [-4.04, 0.39, 44.09], [-2.2, 3.25, 42.11], [-0.14, 4.76, 42.01], [-4.1, 4.7, 42.0], [-6.0, 3.24, 41.9], [-4.16, 0.46, 39.95], [-2.1, 1.97, 39.85], [-6.06, 1.91, 39.85], [-0.06, 0.44, 39.75], [-6.12, 3.25, 37.8], [-4.07, 4.76, 37.7], [-0.12, 4.7, 37.69], [-2.02, 3.24, 37.59], [-0.18, 0.46, 35.64], [-6.03, 1.97, 35.54], [-2.08, 1.91, 35.54], [-3.98, 0.44, 35.44], [-2.14, 3.25, 33.49], [-0.08, 4.76, 33.39], [-4.04, 4.7, 33.38], [-5.94, 3.24, 33.28], [-4.1, 0.45, 31.35], [-2.06, 1.98, 31.22], [-6.0, 1.9, 31.23], [-0.01, 0.45, 31.14], [-6.06, 3.27, 29.21], [-4.0, 4.79, 29.06], [-0.07, 4.72, 29.08], [-1.96, 3.25, 28.96], [-0.14, 0.23, 26.92], [-6.02, 1.77, 27.1], [-1.99, 1.75, 27.04], [-3.92, 0.38, 26.77]], "relaxed_positions_A": [[-3.97, 5.58, 7.14], [-1.99, 2.8, 7.14], [-3.96, 2.8, 9.89], [-1.99, 0.0, 9.88], [-3.95, 0.0, 12.76], [-1.98, 2.79, 12.76], [-3.95, 2.79, 15.55], [-1.98, 0.0, 15.55], [-3.95, 0.0, 18.35], [-1.98, 2.79, 18.35], [-3.97, 2.75, 21.12], [-1.97, 0.04, 21.06], [-3.97, 5.25, 23.89], [-1.95, 2.8, 24.72], [-0.02, 5.58, 7.14], [-5.95, 2.8, 7.14], [-0.01, 2.8, 9.89], [-5.94, 0.0, 9.88], [0.0, 0.0, 12.76], [-5.93, 2.79, 12.76], [0.0, 2.79, 15.55], [-5.93, 0.0, 15.55], [0.0, 0.0, 18.35], [-5.93, 2.79, 18.35], [-7.87, 2.75, 21.17], [-5.93, 0.03, 21.03], [-7.9, 5.36, 23.96], [-5.98, 2.75, 24.28], [-4.19, 0.34, 48.84], [-2.1, 1.54, 47.99], [-6.12, 1.44, 47.99], [-0.08, 0.11, 48.61], [-6.16, 3.22, 46.37], [-4.12, 4.79, 46.44], [-0.14, 4.71, 46.36], [-2.06, 3.27, 46.11], [-0.21, 0.44, 44.27], [-6.05, 1.95, 44.11], [-2.13, 1.88, 44.1], [-4.02, 0.4, 44.07], [-2.18, 3.25, 42.09], [-0.13, 4.76, 41.99], [-4.09, 4.71, 41.98], [-5.98, 3.24, 41.88], [-4.14, 0.46, 39.93], [-2.09, 1.97, 39.83], [-6.05, 1.91, 39.83], [-0.04, 0.45, 39.73], [-6.11, 3.25, 37.78], [-4.05, 4.76, 37.68], [-0.1, 4.71, 37.67], [-2.0, 3.24, 37.57], [-0.16, 0.46, 35.62], [-6.01, 1.97, 35.52], [-2.07, 1.91, 35.52], [-3.96, 0.45, 35.42], [-2.12, 3.25, 33.47], [-0.07, 4.76, 33.37], [-4.03, 4.71, 33.36], [-5.92, 3.24, 33.26], [-4.09, 0.44, 31.31], [-2.06, 1.98, 31.2], [-6.0, 1.9, 31.21], [-0.0, 0.46, 31.11], [-6.07, 3.27, 29.17], [-4.01, 4.78, 29.02], [-0.07, 4.73, 29.04], [-1.96, 3.25, 28.93], [-0.16, 0.22, 26.86], [-6.03, 1.77, 27.06], [-1.99, 1.77, 26.99], [-3.92, 0.38, 26.73]], "largest_force_eV_per_A": 0.024}, "notes_on_the_results": {"warnings": ["The comparison with measurements had no search of the whole zone, and took every spin–orbit shift from r²SCAN, so it doesn't test how the edges of TlBr are found here."]}, "run_times": ["structure search with the learned potential PET-MAD and D3 (72 atoms): 166 s on 16 vCPUs (AMD EPYC).", "r²SCAN+rVV10 potentials and edges of a bulk crystal in our DFT code, 2 runs (2 to 4 atoms): 4 to 5 s each on 16 vCPUs (AMD EPYC, Intel Xeon).", "HSE06 band edges of a bulk crystal in our DFT code, 2 runs (2 to 4 atoms): 5 to 7 s each on 16 vCPUs (AMD EPYC).", "r²SCAN+rVV10 relaxation of a slab in our DFT code, 3 runs (28 to 72 atoms): 25 to 98 s each on 16 vCPUs (AMD EPYC).", "r²SCAN+rVV10 single point of a slab in our DFT code, 3 runs (28 to 72 atoms): 17 to 66 s each on 16 vCPUs (AMD EPYC).", "HSE06 band edges of TlBr, at listed points and over the zone, in our DFT code (2 atoms): 7 s on 16 vCPUs (AMD EPYC).", "HSE06 band edges of TlBr over the zone, without and with spin–orbit coupling, each started from r²SCAN, in our DFT code (2 atoms): 58 s on 16 vCPUs (Intel Xeon).", "HSE06 band edges of AlInAs₂, at listed points and over the zone, in our DFT code (4 atoms): 10 s on 16 vCPUs (AMD EPYC)."]}